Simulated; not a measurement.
{"formula": "Ba4Cu3ScO9", "space_group": "Pm-3n", "property": "Bader charges", "method": {"name": "r²SCAN, with Bader's analysis of the density", "program": "our DFT code", "known_error": "In our tests on over 100 crystals, our DFT code's and VASP's mean charges of an element differed by 0.01 e in the median, and by about 0.3 e at most, in perchlorates, where our DFT code's match a calculation with all the electrons."}, "notes": ["Sites are numbered by element in the order of the structure's list, and are given only where an element's atoms differ by 0.05 e or more.", "A Bader charge is not an oxidation state: in a salt it's usually smaller, and in an alloy it also counts how the atoms share the space.", "Our own script averages the atoms' charges, and gives any maximum of the density on a bond between two like atoms of a non-metal or metalloid to those atoms.", "Electrons between the atoms, as in an electride, count as an atom's unless the density has a maximum there."], "caution": "The crystal's structure or ground state is in some doubt; see the notes after the results.", "structure": {"cell": {"a": 7.938}, "sites": [["Ba", "8e", 0.25, 0.25, 0.25], ["Cu", "6b", 0, 0.5, 0.5], ["Sc", "2a", 0, 0, 0], ["O", "6c", 0.25, 0, 0.5], ["O", "12f", 0.2665, 0, 0]], "relaxed_in": "r²SCAN", "starting_structure": "a guess, made by putting other elements into another crystal's structure, and relaxing or resizing it with learned potentials"}, "values": {"mean_charges_e": {"Ba": 1.53, "Cu": 1.02, "Sc": 2.06, "O": -1.25}, "charges_of_unlike_sites_e": {"O1": -1.17, "O2": -1.29}, "mean_basin_volumes_Å3": {"Ba": 22.4, "Cu": 12.5, "Sc": 8.3, "O": 12.8}}, "ground_state": {"method": "r²SCAN", "program": "our DFT code", "energy_above_hull_meV_per_atom": 0, "magnetic_order": "none"}, "notes_on_the_results": {"notes": ["The remaining notes are on the crystal's structure and ground state.", "By the formula's charges, there are holes on its Cu or its anions, which r²SCAN may spread too far. So the real crystal may have moments or a gap, as most other salts with such holes do in our calculations."]}, "run_times": {"this_property": ["Our DFT code, r²SCAN single point with Bader charges (34 atoms, 256 k-points): 26 s on 16 vCPUs (AMD EPYC)."]}}